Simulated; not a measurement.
{"series": "Adsorption of H2S and the thiols, RSH, on bare CoSi₂(111), ending in a Si–Co–Si trilayer", "what_changes": "the group R", "about": "These values are gathered from the members' own records, and the series may have further members that aren't given here. A pair of members is compared in the methods that have both. The methods disagree on it if two put it in opposite orders, each by more than any stated margin, and it's otherwise too close to tell if one is within that margin. Signs are counted likewise. A percentage is null where the mean size is within the margin. Agreement between methods doesn't show that they're right.", "quantities": [{"quantity": "adsorption energy, in eV", "methods_and_checks": ["Plane-wave PAW DFT, with one adsorbate in a periodic slab's cell. A learned potential proposed the poses, r²SCAN+rVV10 relaxed the best, and the other functionals took its lowest structure, which they relaxed again on metals and left as it was elsewhere, so another form may be lower in them. Each value is for the lowest structure found in which the adsorbate stays whole, counted from the clean slab and the free adsorbate, and is negative for binding. A member that reacted in every start, or in effect in its lowest structure, is missing. Reactions weren't searched for and no barrier was calculated, so a member with no remark on a lower product may be only metastable too. Members can also differ in their cell, as each one's coverage shows, and unlike surfaces in their slab's thickness and in how fully they're ended."], "members": [{"member": "H2S", "note": "0.9 per nm²; S bonded to the surface's Co at 2.24 Å; the search also met a lower product of a reaction, at -2.07 eV in r²SCAN+rVV10; its class is unchecked against measurements", "r²SCAN+rVV10": -0.83, "rev-vdW-DF2": -0.67, "vdW-DF2": -0.13, "RPBE": -0.19}, {"member": "MeSH", "note": "0.9 per nm²; S bonded to the surface's Co at 2.24 Å; its class is unchecked against measurements", "r²SCAN+rVV10": -1.14, "rev-vdW-DF2": -0.95, "vdW-DF2": -0.37, "RPBE": -0.32}, {"member": "EtSH", "note": "0.9 per nm²; S bonded to the surface's Co at 2.23 Å; its class is unchecked against measurements", "r²SCAN+rVV10": -1.19, "rev-vdW-DF2": -1.01, "vdW-DF2": -0.41}, {"member": "BuSH", "note": "0.9 per nm²; S bonded to the surface's Co at 2.25 Å; its class is unchecked against measurements", "r²SCAN+rVV10": -1.29, "rev-vdW-DF2": -1.11, "vdW-DF2": -0.49}], "agreement": {"margin": 0.05, "all methods": {"on_each_member's_sign": {"agree": 4, "disagree": 0}, "on_each_pair's_order": {"agree": 5, "disagree": 0, "too_close_to_tell": 1}}, "rev-vdW-DF2 against r²SCAN+rVV10": {"on_each_member's_sign": {"agree": 4, "disagree": 0}, "on_each_pair's_order": {"agree": 5, "disagree": 0, "too_close_to_tell": 1}, "mean_difference": 0.177, "mean_absolute_difference_as_percent_of_the_mean_size": 16.0, "mean_absolute_difference_in_changes_between_members_as_percent_of_their_mean_size": 6.3}, "vdW-DF2 against r²SCAN+rVV10": {"on_each_member's_sign": {"agree": 4, "disagree": 0}, "on_each_pair's_order": {"agree": 5, "disagree": 0, "too_close_to_tell": 1}, "mean_difference": 0.762, "mean_absolute_difference_as_percent_of_the_mean_size": 68.5, "mean_absolute_difference_in_changes_between_members_as_percent_of_their_mean_size": 21.7}, "RPBE against r²SCAN+rVV10": {"on_each_member's_sign": {"agree": 2, "disagree": 0}, "on_each_pair's_order": {"agree": 1, "disagree": 0}, "mean_difference": 0.73, "mean_absolute_difference_as_percent_of_the_mean_size": 74.1, "mean_absolute_difference_in_changes_between_members_as_percent_of_their_mean_size": 58.1}}}]}